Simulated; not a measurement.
{"reaction": "ReF6 + SiCl3 → ReF5 + SiCl3F", "what": "Abstraction in the gas: SiCl3 takes F from Re.", "about": "One reaction of two uncharged molecules in the gas. The first is a precursor for atomic layer or chemical vapour deposition, a fragment of one or the product of its earlier exchanges, and the other a co-reactant, etchant, by-product or radical that it may meet. Such reactions run where doses overlap, and are only analogues of those on a surface. The reaction was listed by rule, so the same pair may react faster in another way, and its molecules may never have been made. Each is taken as a monomer, though some, such as BH3 and many of Al's, dimerise. Formulas show which atoms are joined, and no multiple bonds.", "method": {"program": "PySCF 2.15.1, in Gaussian basis sets with density fitting. Elements beyond Kr have scalar-relativistic core potentials, and lighter ones no relativity.", "search": "The learned potential OrbMol-v2 searched each molecule's shapes, conformers and spins. It sought the path from random guesses with the bonds half made, and by drawing the free molecules together, and followed each saddle down on both sides. Isomers of one complex are taken to interconvert freely.", "structures": "The lowest few forms of each molecule and the lowest path's saddles were relaxed in ωB97X-D3(BJ), in def2-TZVP with def2-SVP on C and H. So were that path's intermediates, and the reactants' complex and the deepest one where the potential binds them by over 34 kJ/mol, in one whole spin. That functional also gave the harmonic vibrations (by finite differences), the dipoles, the Mayer bond orders and the Hirshfeld charges, whose free atoms are spherical, spin-restricted Hartree–Fock ones.", "energies": "Single points on those structures in def2-TZVPD, with no counterpoise correction. ωB97M-V is the main method, and each molecule has the spin that is lowest in it. Open shells are unrestricted, and so is a singlet saddle, pair's complex or molecule with a partly filled d shell, where ωB97X-D3(BJ) finds that lower. Those states were tested for stability only in that functional, from which the others start. The d⁰ molecules of Cr, Ru and Os were tested too, unless a doubt says otherwise, but are taken as open shells only where all four functionals prefer that by 8 kJ/mol or more, since exact exchange favours it. Other singlet molecules are restricted and untested. r²SCAN has no exact exchange, and usually puts barriers too low. Spin–orbit coupling is left out, but for the levels of free O, OH and halogen atoms, which are from separate first-order PBE0 runs in our DFT code.", "CCSD(T)": "On restricted Hartree–Fock orbitals with a frozen core, in def2-TZVPP, plus MP2's change on going to def2-QZVPP. It isn't extrapolated to a complete basis. Transition metals' outer s and p shells, and the d shells of Ga to Br and In to I, are correlated in these valence bases with no counterpoise correction, which overbinds their saddles and complexes (by up to 26 kJ/mol, or 39%, in a few tests in MP2).", "thermal_terms": "Ideal gases at 1 bar, of rigid rotors with unscaled harmonic vibrations, each in one conformer. The entropy of modes under about 100 cm⁻¹ is damped by Grimme's formula. All the methods share these terms.", "rates": "Transition-state theory from the free reactants over each saddle, with Eckart's tunnelling. That is in series with their meeting, as hard spheres 5 Å across, and with the products' parting, by detailed balance with such a meeting (or for a single product, with its falling apart at kT/h). They're forward rates, in the limit of high pressure, with any complex in a steady state. An error of 10 kJ/mol changes one eightfold at 300 °C. The shared entropies' error can be tenfold too, and isn't in the spread."}, "known_errors": ["Against measurements on small molecules, ωB97M-V missed three of our five marks. Its reaction enthalpies are off by 7 kJ/mol on average (8%) in 27 cases with no transition metal, which passed, and by 20 (24%) in 14 with one, which missed. Its 16 rates of abstraction are off threefold on average, which passed. Its 12 other rates are off twentyfold, and their changes between like cases by 106%, which missed. The worst are its only two of transition metals: Ti(NMe2)4 with NH3 is ten million times too slow, for no known reason, and Fe(CO)4 with H2, which changes spin, 20,000 times too fast. Its 20 activation energies are off by 7 kJ/mol (42%), which missed. In that order CCSD(T), which lacks that Ti case, is off by 6%, 16%, elevenfold, eightfold and 21%. Four more cases have no calculated rate. Nearly all the rates are of silanes and germanes, and none is of Mo, W, Ru, Rh or Ir, nor of an exchange between centres, a silylation, an addition to an oxo or a transfer of O.", "In 47 random cases with a rate, most of them small, a separate search from other random starts gave one over ten times higher in 1 (2%), by 300,000 times, and over ten times lower in 2.", "DFT refines only the potential's lowest saddle for a stage, unless that fails. "], "molecules": {"ReF6": {"spin": "doublet", "reacting_bonds": ["Re–F 1.82 Å, order 1.07"], "charges_e": ["Re +0.92"], "dipole_D": 0.0, "symmetry_number": 24}, "SiCl3": {"spin": "doublet", "dipole_D": 0.59, "symmetry_number": 3}, "ReF5": {"spin": "triplet", "other_spins_over_it_kJ_mol": {"singlet, as one determinant that mixes spins (⟨S²⟩ is 1.00 in ωB97M-V), so the pure spin's gap can be twice this": {"ωB97M-V": 37.5, "PW6B95-D3(BJ)": 34.4, "PBE0-D3(BJ)": 37.1, "r²SCAN-D4": 42.0}}, "charges_e": ["Re +0.89"], "dipole_D": 0.0, "symmetry_number": 6}, "SiCl3F": {"spin": "singlet", "reacting_bonds": ["Si–F 1.58 Å, order 1.18"], "charges_e": ["Si +0.42"], "dipole_D": 0.54, "symmetry_number": 3}}, "reaction_enthalpy_at_298_K_kJ_mol": {"ωB97M-V": -285.9, "PW6B95-D3(BJ)": -260.4, "PBE0-D3(BJ)": -250.4, "r²SCAN-D4": -210.9, "CCSD(T)": -287.1, "range": "76.2 kJ/mol, 29% of their mean size", "signs": "agree"}, "of_which_zero_point_kJ_mol": 4.3, "reaction_entropy_at_298_K_J_mol_K": 1.2, "ωB97M-V_reaction_free_energy_at_1_bar_kJ_mol": {"100 °C": -286.5, "200 °C": -286.8, "300 °C": -287.1, "400 °C": -287.5}, "paths": [{"whole_spin": "triplet", "tries": 80, "path": "The lowest found. A lower one may exist.", "stages": [{"no_barrier": "On the potential the free reactants can fall together into the products' complex with no barrier. ωB97X-D3(BJ) single points at 19 places on that approach, from +6 to -324 kJ/mol over those molecules in their lowest spins, show none over 4 kJ/mol, though one between two of them wouldn't show, and that functional and basis tend to bind more than ωB97M-V does."}], "lowest_complexes_found": [{"what": "the products' complex", "enthalpy_over_the_free_reactants_at_298_K_kJ_mol": {"ωB97M-V": -327.2, "PW6B95-D3(BJ)": -300.9, "PBE0-D3(BJ)": -287.9, "r²SCAN-D4": -259.3, "range": "67.9 kJ/mol, 23% of their mean size", "signs": "agree"}, "entropy_at_298_K_J_mol_K": -154.6, "parting": ["Re–F 3.99 Å, order 0.00"], "forming": ["Si–F 1.57 Å, order 1.24"], "other_bonds_between_the_two": ["Re–Cl 2.54 Å, order 0.38"], "charge_on_the_first_reactants_atoms_e": -0.44, "spin_on_them": 1.97}, {"what": "the reactants' complex", "enthalpy_over_the_free_reactants_at_298_K_kJ_mol": {"ωB97M-V": -4.6, "PW6B95-D3(BJ)": -9.9, "PBE0-D3(BJ)": -7.3, "r²SCAN-D4": -12.2, "range": "7.6 kJ/mol, 89% of their mean size", "signs": "agree"}, "entropy_at_298_K_J_mol_K": -119.9, "parting": ["Re–F 1.85 Å, order 1.00"], "forming": ["Si–F 3.20 Å, order 0.00"], "charge_on_the_first_reactants_atoms_e": 0.03, "spin_on_them": 1.02}]}], "rates": {"no_saddle": "The methods enter only by the reaction's free energy, so their agreement says nothing of the rate's error.", "°C": [100, 200, 300, 400], "log10_rate_constant_cm3_per_molecule_and_s": {"hard spheres": [-9.6, -9.6, -9.5, -9.5]}, "ωB97M-V_log10_chance_per_collision": [0.0, 0.0, 0.0, 0.0], "ωB97M-V_limited_at_300_°C_by": "the reactants' meeting, so this is only a ceiling, and the need to line up can make the real rate far lower"}, "doubts": ["An open 5d shell has strong spin–orbit coupling, which is left out, and can move these energies by tens of kJ/mol."], "run_times": ["search over shapes, conformers and spins, with the learned potential OrbMol-v2, 4 runs (4 to 7 atoms): 13 to 22 s each on 4 vCPUs (AMD EPYC, Intel Xeon).", "ωB97X-D3(BJ) relaxations and vibrations, and single points in four functionals, in PySCF, 2 runs (6 to 7 atoms): 1,198 to 2,622 s each on 16 vCPUs (AMD EPYC).", "ωB97X-D3(BJ) relaxations and vibrations, and single points in four functionals, in PySCF (4 atoms): 217 s on 4 vCPUs (AMD EPYC).", "ωB97X-D3(BJ) relaxations and vibrations, and single points in four functionals, in PySCF (5 atoms): 98 s on 8 vCPUs (AMD EPYC).", "search for a reaction's path, with the learned potential OrbMol-v2 (11 atoms): 236 s on 16 vCPUs (AMD EPYC).", "ωB97X-D3(BJ) single points along a path, in PySCF (11 atoms): 3,607 s on 16 vCPUs (AMD EPYC).", "ωB97X-D3(BJ) relaxation of a complex, its vibrations, and single points in four functionals, in PySCF, 2 runs (11 atoms): 4,077 to 6,304 s each on 16 vCPUs (AMD EPYC, Intel Xeon).", "CCSD(T) in a triple-zeta basis, and MP2 in that and a quadruple-zeta one, in PySCF, 2 runs (6 to 7 atoms): 1,810 to 3,675 s each on 16 vCPUs (AMD EPYC).", "CCSD(T) in a triple-zeta basis, and MP2 in that and a quadruple-zeta one, in PySCF, 2 runs (4 to 5 atoms): 212 to 302 s each on 8 vCPUs (AMD EPYC)."]}